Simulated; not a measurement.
{"formula": "Ca3Au7Sn4", "space_group": "Imm2", "property": "Bader charges", "method": {"name": "r²SCAN, with Bader's analysis of the density", "program": "our DFT code", "known_error": "In our tests on over 100 crystals, our DFT code's and VASP's mean charges of an element differed by 0.01 e in the median, and by about 0.3 e at most, in perchlorates, where our DFT code's match a calculation with all the electrons."}, "notes": ["Sites are numbered by element in the order of the structure's list, and are given only where an element's atoms differ by 0.05 e or more.", "A Bader charge is not an oxidation state: in a salt it's usually smaller, and in an alloy it also counts how the atoms share the space.", "Our own script averages the atoms' charges, and gives any maximum of the density on a bond between two like atoms of a non-metal or metalloid to those atoms.", "Electrons between the atoms, as in an electride, count as an atom's unless the density has a maximum there.", "The values leave out spin–orbit coupling."], "structure": {"cell": {"a": 4.573, "b": 13.414, "c": 10.255}, "sites": [["Ca", "2a", 0, 0, 0], ["Ca", "4d", 0, 0.3107, 0.0249], ["Au", "2a", 0, 0, 0.5165], ["Au", "2b", 0, 0.5, 0.1956], ["Au", "2b", 0, 0.5, 0.8361], ["Au", "4d", 0, 0.1288, 0.74], ["Au", "4d", 0, 0.3443, 0.6336], ["Sn", "4d", 0, 0.1258, 0.2853], ["Sn", "4d", 0, 0.3312, 0.3731]], "relaxed_in": "r²SCAN", "starting_structure": "a guess, made by putting other elements into another crystal's structure, and relaxing or resizing it with learned potentials"}, "values": {"mean_charges_e": {"Ca": 1.45, "Au": -0.71, "Sn": 0.15}, "charges_of_unlike_sites_e": {"Au1": -0.52, "Au2": -0.5, "Au3": -0.65, "Au4": -0.72, "Au5": -0.94}, "mean_basin_volumes_Å3": {"Ca": 14.4, "Au": 25.0, "Sn": 24.2}}, "ground_state": {"method": "r²SCAN", "program": "our DFT code", "energy_above_hull_meV_per_atom": 22, "magnetic_order": "none"}, "run_times": {"this_property": ["Our DFT code, r²SCAN single point with Bader charges (14 atoms, 288 k-points): 29 s on 16 vCPUs (Intel Xeon)."]}}